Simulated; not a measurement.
{"formula": "FrTaSiS5", "space_group": "P-1", "property": "orbital make-up of the electronic states", "method": {"name": "r²SCAN+rVV10, with Löwdin's projections of the states", "program": "our DFT code", "known_error": "In our tests on 61 crystals, our DFT code and VASP agreed within 0.05 eV on a centre and 1 point on a share nine times in ten, but another choice of orbitals often changes a share by 10 to 60% of itself, and typically moves a centre by 0.1 eV, or by 0.3 for an early metal's d and 0.7 for a metal's p."}, "notes": ["Our DFT code projects the states on free atoms' orbitals, made orthogonal by Löwdin's method, and our own script averages over energy, so counts and shares are approximate.", "A shell's centre is the mean energy of the middle 80% of its filled states, over all its element's atoms, and its marks are the means around their 10% and 90% points. Its count includes its share of the bonds, so a formally empty shell has one too.", "Energies are from the valence-band top, and states are counted down to −17 eV. A shell may have gaps between its marks, so its centre is a mean and needn't be a level. Weight in a distant band can pull a mark far out, and the centre too.", "The shares of the highest filled and the lowest empty state are means over any states that are degenerate with them. Those within 0.3 eV can differ, since a flatter band nearby can outweigh that state.", "The rest of the states lies in shells that aren't named, such as most elements' outer s, or in no orbital, as between the atoms. Most metals' empty p shells aren't projected on, so their neighbours' counts and shares take in part of that weight.", "These states are calculated without spin–orbit coupling, which would split Ta 5d.", "The remaining notes are on the crystal's structure and ground state.", "Nearly all the compounds of Fr from which the hull is built are copies of like elements' compounds, so a missing competing phase is likelier than usual.", "The gap in r²SCAN+rVV10 is typically 20 to 30% too narrow, by our tests."], "values": {"filled_shells": {"Ta 5d": {"electrons_per_atom": 3.5, "centre_eV": null, "lower_mark_eV": null, "upper_mark_eV": -1.1}, "Si 3p": {"electrons_per_atom": 2.2, "centre_eV": null, "lower_mark_eV": null, "upper_mark_eV": -2.2}, "S 3p": {"electrons_per_atom": 4.6, "centre_eV": -2.13, "lower_mark_eV": -4.9, "upper_mark_eV": -0.4}}, "shares_within_0.3_eV_of_the_valence_band_top_percent": {"S 3p": 94, "Ta 5d": 2, "Si 3p": 1, "the rest": 3}, "shares_within_0.3_eV_of_the_conduction_band_bottom_percent": {"Ta 5d": 70, "S 3p": 20, "the rest": 10}, "shares_of_the_highest_filled_state_percent": {"S 3p": 94, "Ta 5d": 1, "Si 3p": 1, "the rest": 4}, "shares_of_the_lowest_empty_state_percent": {"Ta 5d": 73, "S 3p": 17, "the rest": 10}}, "structure": {"cell": {"a": 6.997, "b": 7.268, "c": 9.353, "alpha": 67.84, "beta": 90.06, "gamma": 72.96}, "sites": [["Fr", "2i", 0.1059, 0.1687, 0.179], ["Ta", "2i", 0.2615, 0.4678, 0.505], ["Si", "2i", 0.4786, 0.5686, 0.1254], ["S", "2i", 0.0714, 0.2442, 0.5326], ["S", "2i", 0.2005, 0.6411, 0.2113], ["S", "2i", 0.2946, 0.3445, 0.7938], ["S", "2i", 0.4211, 0.7388, 0.5095], ["S", "2i", 0.4218, 0.7416, 0.875]], "relaxed_in": "r²SCAN+rVV10", "starting_structure": "a guess, made by putting other elements into another crystal's structure, with its cell estimated from like compounds, by learned potentials and a fit to DFT's volumes"}, "ground_state": {"method": "r²SCAN+rVV10", "program": "our DFT code", "energy_above_hull_meV_per_atom": 0, "magnetic_order": "none"}, "notes_on_the_results": {"notes": ["Part of Ta 5d lies far down, among the s bands, which pull its lower mark down to −9.8 eV, and can pull its centre too, which comes out at −3.30 eV, so neither is given as a value.", "Part of Si 3p lies far down, among the s bands, which pull its lower mark down to −12.7 eV, and can pull its centre too, which comes out at −6.70 eV, so neither is given as a value."]}, "run_times": {"this_property": ["Our DFT code, r²SCAN+rVV10 single point with density of states (16 atoms, 48 k-points, 567-point k-mesh for the density of states): 41 s on 16 vCPUs (AMD EPYC)."]}}